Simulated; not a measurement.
{"what": "One Ar atom of 50 eV hits Si₀.₅Ge₀.₅(100)-(2×1), with one Cl on each dimer atom, at 75° from the normal, as an ion from a plasma would", "aimed_at": "point 1 of an evenly scattered sequence, travelling at 198° from the x axis", "series": "Other records change one of the energy, the projectile, the angle, the aim and the surface.", "method": "Born–Oppenheimer dynamics on r²SCAN forces from plane-wave PAW DFT in VASP, at a cutoff of 400 eV, with the PAW files Si_GW, Ge_d, H_GW, Cl_h and Ar_GW, the Γ point, Gaussian smearing of 0.08 eV and no dipole correction. Our script moved the atoms by velocity Verlet, with a varying time step. The slab was relaxed in r²SCAN, to forces of 0.04 eV/Å, and starts at rest, with no thermal or zero-point motion. The Ar arrives as a neutral atom with 50 eV far from the surface, and stands for an ion that has been neutralised on its way in. The atoms at the slab's back are on weak springs, with friction and a mass of at least 16 daltons, so that they take up the shock as a deep solid would. Atoms over 6.3 Å to the side of the first contact have a weaker friction, which takes up what would have spread sideways, unless the projectile has touched them or they're off their sites. Spin-polarised states are tried as atoms come loose. They're also tried every 70 steps while a bond is broken. From 200 fs on, up to 32 more trials come every four steps while a recoil of B, C, N, O, S, Se, Mo or W that has been torn from its bonds has no moment, or has come back with a high spin (when a lower one is tried), and up to 20 of them every ten steps while a bond is broken and there's no spin. A torn recoil counts as loose. If a trial's state is lower, and the atom or group that gains the moment is loose, that gets the difference back as motion, having been pulled back by too high a state. Otherwise the difference is lost. Whatever comes clear of the slab is taken out of the cell, and its energy is corrected for the rest of its way by calculating it and the slab apart. The run ends 60 fs after the last atom had 1 eV or was on its way out, or at a limit of time or steps. It goes on for up to 510 fs after the hardest collision while a halogen, or a projectile heavier than He, is driven in and most of the energy is potential, since it may then rebound. This one first stopped at 200 fs, and was continued in case a displaced atom had been slow only at its turning point. If a bond has changed, an atom other than H is over 2 Å from its place, or the slab has gained or lost an atom, it's then relaxed with its back held, which is a sudden quench.", "surface": "The slab was cut from the bulk crystal, with 7 atomic layers and an H-capped back. The lowest 2 layers and their H are held. The alloy is one random arrangement, with each layer half Ge and every dimer Si–Ge, whereas Ge gathers at a real face. For this impact it was repeated sideways, to 2 times the area. The cell is Ge₅₆Si₅₆Cl₁₆H₃₂, over 245 Å², and 11.2 Å thick. Here only 64 atoms count as its back, and the rest are free.", "known_errors": "This is one trajectory, and no yield or mean. The first collision changes smoothly with the aim and the energy, but what leaves and what damage stays can change wholly with a shift of a few tenths of an Å, as a real surface's vibrations would bring. The surface is undamaged, where one under a plasma is soon disordered. The electrons stay in their ground state, so an ion's neutralisation energy and any heating of the electrons are left out. The usual cells' sizes and frictions were tested with the learned potential NEP89 and a ZBL repulsion, on 780 impacts of Ar at 25 to 75 eV on 13 surfaces, against cells of about 800 to 1,500 atoms, which for the amorphous ones were wider but no deeper. The projectile's fate was the same in 97%, and the energy that it kept differed by a mean 0.4% of the impact's. Where either cell lost an atom off its top, both lost as many in about 70%. The counts of broken bonds differed by 28% of their mean. This sort of impact hasn't been checked against measurements.", "doubts": ["Some of these results are doubtful; see the notes after them."], "depths": "Depths count down from the host's top, which is the highest atom of its own elements in the slab at rest, outside any loose molecule, and are negative above that. Bonds are judged by distance.", "first_atoms_near_the_line_of_flight_in_r²SCAN": [{"atom": "Cl", "depth_Å": -2.04, "off_the_line_by_Å": 1.96, "bonded_to": "1 Ge", "its_shortest_bond_Å": 2.17, "Bader_charge_e": -0.52}, {"atom": "Cl", "depth_Å": -1.9, "off_the_line_by_Å": 1.78, "bonded_to": "1 Si", "its_shortest_bond_Å": 2.05, "Bader_charge_e": -0.73}, {"atom": "Cl", "depth_Å": -1.85, "off_the_line_by_Å": 0.48, "bonded_to": "1 Si", "its_shortest_bond_Å": 2.05, "Bader_charge_e": -0.73}, {"atom": "Si", "depth_Å": 0.07, "off_the_line_by_Å": 1.76, "bonded_to": "1 Ge, 2 Si and 1 Cl", "its_shortest_bond_Å": 2.05, "Bader_charge_e": 0.76}], "outcome_in_r²SCAN": "The Ar is reflected, and keeps 47.00 eV (94.0% of its energy). Nothing else leaves within 551 fs. No bond is left broken or new.", "the_trajectory_in_r²SCAN": {"fs": 551, "steps": 301, "the_projectile's_greatest_depth_Å": -3.65, "its_closest_approaches_Å": {"Cl": 2.08}, "what_came_clear": [{"what": "Ar", "through": "the top", "clear_after_fs": 139, "kinetic_energy_far_away_eV": 47.0, "degrees_from_the_normal": 78, "turned_by_degrees": 27, "cost_of_the_rest_of_its_way_when_taken_out_eV": 0.02}], "greatest_kinetic_energy_of_one_of_the_slab's_atoms_eV": {"Si": {"in_the_trajectory": 0.37, "from_a_head-on_collision_of_two_free_atoms": 48.48}, "Ge": {"in_the_trajectory": 0.85, "from_a_head-on_collision_of_two_free_atoms": 45.79}, "Cl": {"in_the_trajectory": 0.83, "from_a_head-on_collision_of_two_free_atoms": 49.82}}, "where_the_energy_is_at_the_end_eV": {"the_motion_of_all_that_left": 47.0, "the_motion_of_all_that_stayed": 1.19, "potential_energy": 1.05, "taken_up_by_friction": 1.32, "lost_by_the_total's_error": -0.57}, "some_steps": {"columns": ["fs", "the projectile's depth, Å", "its kinetic energy, eV", "its nearest atom, Å", "the slab's kinetic energy, eV", "the potential energy, eV"], "rows": [[0.8, -5.48, 50.02, "Cl 3.75", 0.0, -0.02], [5.0, -5.31, 50.04, "Cl 3.58", 0.0, -0.02], [9.2, -5.14, 50.07, "Cl 3.54", 0.0, -0.02], [13.4, -4.97, 50.11, "Cl 3.61", 0.0, -0.02], [17.6, -4.81, 50.14, "Cl 3.66", 0.0, -0.03], [21.7, -4.64, 50.16, "Cl 3.58", 0.0, -0.03], [25.9, -4.47, 50.1, "Cl 3.06", 0.0, 0.05], [30.1, -4.3, 49.69, "Cl 2.59", 0.0, 0.46], [39.4, -3.98, 46.97, "Cl 2.08", 0.35, 2.86], [51.4, -3.76, 48.33, "Cl 2.72", 0.64, 1.22], [81.6, -3.74, 47.6, "Cl 2.91", 1.65, 1.05], [112.0, -4.37, 46.83, "Cl 2.96", 1.69, 1.85], [137.9, -5.18, 47.03, "Cl 4.05", 1.71, 1.66], [178.7, null, null, null, 1.45, 1.87], [514.7, null, null, null, 1.29, 1.05]]}}, "the_hardest_collision": {"about": "The step with the greatest force on the projectile, before anything had left. Its potential energy counts from the slab at rest and the projectile far away, and is a single point in each method on r²SCAN's structures. ", "fs": 39.4, "depth_Å": -3.98, "nearest_atom": "Cl", "distance_Å": 2.08, "r²SCAN_force_eV_per_Å": 9.0, "the_projectile's_kinetic_energy_eV": 46.97, "potential_energy_eV": {"r²SCAN": 2.86, "r²SCAN+rVV10": 2.78, "PBEsol": 2.54, "RPBE": 3.03, "HSE06": 2.84}, "the_methods'_spread": "0.49 eV, which is under 1% of the impact's energy"}, "starting_structure": {"about": "36 atoms at and beneath the first contact, relaxed in r²SCAN. All places are in Cartesian Å, with x and y from the aim, and z from the host's top. The line of flight crosses x = y = 0 at z = 4.03.", "cell": [[11.067, 11.067, 0.0], [-11.067, 11.067, 0.0], [0.0, 0.0, 25.2]], "r²SCAN_gap_on_these_k-points_eV": 1.31, "atoms": ["Cl -0.28 0.45 2.04", "Cl 5.23 0.29 2.00", "Cl -0.29 -5.15 1.97", "Cl -0.29 5.92 1.97", "Cl 2.46 3.15 1.93", "Cl -3.05 -2.46 1.90", "Cl -3.00 3.23 1.90", "Cl 2.50 -2.33 1.85", "Si 2.00 3.64 0.00", "Ge -0.79 0.93 -0.01", "Si -2.51 2.70 -0.02", "Si -3.53 -1.95 -0.02", "Ge 5.79 -0.21 -0.04", "Ge 4.76 -4.58 -0.06", "Ge 0.26 5.39 -0.06", "Ge 0.26 -5.68 -0.06", "Si 2.99 -2.85 -0.07", "Ge -1.72 -0.98 -1.21", "Ge -4.33 1.70 -1.21", "Ge 6.74 1.70 -1.21", "Ge 3.81 4.57 -1.22", "Si 1.22 -3.83 -1.25", "Ge 1.10 1.83 -1.28", "Si -1.58 4.45 -1.30", "Si 3.95 -1.10 -1.32", "Ge -0.21 -2.40 -2.53", "Ge 5.24 3.10 -2.55", "Si 2.55 0.37 -2.58", "Si -0.27 3.15 -2.77", "Si 5.28 -2.40 -2.77", "Ge -3.01 0.38 -2.78", "Si 1.16 -0.99 -3.93", "Si 3.88 1.73 -4.02", "Si -1.61 1.77 -4.08", "Ge 1.11 4.50 -4.16", "Ge -0.22 0.35 -5.36"]}, "notes_on_the_results": {"doubts": ["The total energy's final error, of 0.57 eV (1% of the impact's energy), is over a tenth of the little that the projectile lost."]}, "run_times": ["r²SCAN relaxation in VASP (160 atoms): 1,441 s on 32 vCPUs (AMD EPYC).", "single points of a free atom or molecule in VASP, in several spin states (r²SCAN) (1 atoms): 32 s on 16 vCPUs (AMD EPYC).", "a leg of a r²SCAN trajectory in VASP, 5 runs (161 atoms): 3,306 to 7,318 s each on 32 vCPUs (AMD EPYC, Intel Xeon).", "single points in VASP (r²SCAN, r²SCAN+rVV10, PBEsol, RPBE), 2 runs (160 to 161 atoms): 435 to 659 s each on 32 vCPUs (AMD EPYC).", "single points of a free atom or molecule in VASP, in several spin states (r²SCAN, r²SCAN+rVV10, PBEsol, RPBE) (1 atoms): 54 s on 16 vCPUs (AMD EPYC).", "r²SCAN single point in VASP, with Bader's charges by critic2 (160 atoms): 455 s on 32 vCPUs (AMD EPYC).", "single points in VASP (r²SCAN, HSE06), 2 runs (160 to 161 atoms): 3,246 to 4,554 s each on 32 vCPUs (AMD EPYC, Intel Xeon).", "single points of a free atom or molecule in VASP, in several spin states (r²SCAN, HSE06) (1 atoms): 52 s on 16 vCPUs (AMD EPYC)."]}